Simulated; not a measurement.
{"series": "Pairs of Ga on a site of Hf with a defect on a site of Hf in polar Hf0.5Zr0.5O2 with its cations ordered, at the charge -2", "what_changes": "the partner", "about": "These values are gathered from the members' own records, and the series may have further members that aren't given here. A pair of members is compared in the methods that have both. The methods disagree on it if two put it in opposite orders, each by more than any stated margin, and it's otherwise too close to tell if one is within that margin. Signs are counted likewise. A percentage is null where the mean size is within the margin. Agreement between methods doesn't show that they're right.", "quantities": [{"quantity": "the relaxation volume with the Fermi level tied to the valence band's edge, in Å³", "methods_and_checks": ["Plane-wave PAW DFT, from supercells' stresses, with each method on its own lattice. Against measurements, and as a share of their mean size, HSE06 missed the volumes of 12 dopants in Si, Ge, GaAs and diamond by 20% on average, the pressure shifts of 16 levels in Si, Ge, GaAs and InP by 19%, and the traceless dipoles of 6 defects in Si and diamond by 26%, with every clear sign right. Most of those levels' shifts are largely the band's own. No other host was checked, and so no oxide or nitride."], "members": [{"member": "Ta on a site of Hf", "HSE06": 4.9, "DD-r²SCAN": 4.1, "r²SCAN": 4.4}, {"member": "Ti on a site of Hf", "note": "In the search this pair lay above its separated parts at every Fermi level, so it isn't bound, and would last only while they can't move.", "HSE06": 0.5, "DD-r²SCAN": 0.1, "r²SCAN": 0.4}], "agreement": {"margin": 0.7, "all methods": {"on_each_member's_sign": {"agree": 1, "disagree": 0, "too_close_to_tell": 1}, "on_each_pair's_order": {"agree": 1, "disagree": 0}}, "DD-r²SCAN against HSE06": {"on_each_member's_sign": {"agree": 1, "disagree": 0, "too_close_to_tell": 1}, "on_each_pair's_order": {"agree": 1, "disagree": 0}, "mean_difference": -0.6, "mean_absolute_difference_as_percent_of_the_mean_size": 22.2, "mean_absolute_difference_in_changes_between_members_as_percent_of_their_mean_size": 9.1}, "r²SCAN against HSE06": {"on_each_member's_sign": {"agree": 1, "disagree": 0, "too_close_to_tell": 1}, "on_each_pair's_order": {"agree": 1, "disagree": 0}, "mean_difference": -0.3, "mean_absolute_difference_as_percent_of_the_mean_size": 11.1, "mean_absolute_difference_in_changes_between_members_as_percent_of_their_mean_size": 9.1}}}]}